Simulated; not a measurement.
{"formula": "Sr10N5Br4Cl", "space_group": "R-3m", "property": "effective masses", "method": {"name": "r²SCAN without spin–orbit coupling or phonons, as the bare bands' conductivity masses, averaged over each edge's carriers at 300 K", "program": "The DFT code and BoltzTraP2 26.3.1", "known_error": "We have no test on bands as narrow as its holes', whose masses depend strongly on the functional, and whose real carriers often hop as small polarons, while in our tests the electrons' masses of 12 semiconductors were 8% off HSE06's."}, "notes": ["A carrier's mass is the harmonic mean over directions.", "The distance to the next band is the least at one k-point, among the states within 0.1 eV of the edge.", "Values are capped at 50 mₑ. A heavier mass is only rough, and the interpolation's noise can make it far too light.", "The calculated cell is nearly 5 copies of a smaller one. That folds the bands, so the next band can be the same one, brought from another wavevector.", "The remaining notes are on the crystal's structure and ground state.", "The gap in r²SCAN is typically 20 to 30% too narrow, by our tests."], "caution": "Some of these results are doubtful; see the notes after them.", "values": {"electron_mass_mₑ": 0.64, "electron_masses_by_direction_mₑ": {"in the ab plane": 0.56, "along c": 0.9}, "electron_density_of_states_mass_mₑ": 1.3, "effective_density_of_conduction_states_at_300_K_per_cm3": 3.8e+19, "distance_to_the_next_conduction_band_eV": 0.03, "hole_mass_mₑ": 15, "hole_masses_by_direction_mₑ": {"in the ab plane": 11, "along c": "over 50"}, "hole_density_of_states_mass_mₑ": 29, "effective_density_of_valence_states_at_300_K_per_cm3": 4e+21, "distance_to_the_next_valence_band_eV": 0.0}, "structure": {"cell": {"a": 3.924, "c": 109.039}, "sites": [["Sr", "6c", 0, 0, 0.0551], ["Sr", "6c", 0, 0, 0.1468], ["Sr", "6c", 0, 0, 0.2538], ["Sr", "6c", 0, 0, 0.3456], ["Sr", "6c", 0, 0, 0.4557], ["N", "3a", 0, 0, 0], ["N", "6c", 0, 0, 0.1987], ["N", "6c", 0, 0, 0.4006], ["Br", "6c", 0, 0, 0.1009], ["Br", "6c", 0, 0, 0.2997], ["Cl", "3b", 0, 0, 0.5]], "relaxed_in": "r²SCAN", "starting_structure": "a guess, made by putting other elements into another crystal's structure, and relaxing or resizing it with learned potentials"}, "ground_state": {"method": "r²SCAN", "program": "dft", "energy_above_hull_meV_per_atom": 0, "magnetic_order": "none"}, "notes_on_the_results": {"notes": ["Holes: 10.7 mₑ in the ab plane and 66 along c, with a harmonic mean of 14.8. Their density-of-states mass, with all bands and valleys, is 29.3 mₑ. Two bands meet at the edge, to within 5 meV.", "A check of the slopes at some points suggests that the interpolation makes the holes about 12% too heavy."]}, "run_times": {"this_property": ["r²SCAN single point with band energies, 6 runs (20 atoms, 49 k-points): from 10 s (bands at 16 k-points) to 48 s (bands at 320 k-points) on 16 vCPUs, summing to 3.0 min.", "BoltzTraP2, band interpolation and Boltzmann transport (20 atoms, 17 bands, 493 irreducible k-points): 11 s on 4 vCPUs (Intel Xeon).", "Together these used 48 vCPU-minutes."]}}